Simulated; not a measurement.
{"series": "added HX (5.6 per nm², or 1 for each (1×1) cell of the unreconstructed face), on bare rutile GeO₂(110)", "what_changes": "the halogen X", "about": "These values are gathered from the members' own records, and the series may have further members that aren't given here. A pair of members is compared in the methods that have both. The methods disagree on it if two put it in opposite orders, each by more than any stated margin, and it's otherwise too close to tell if one is within that margin. Signs are counted likewise. A percentage is null where the mean size is within the margin. Agreement between methods doesn't show that they're right.", "quantities": [{"quantity": "the mean energy of HX(g) → HX(surface, split or whole), in eV", "methods_and_checks": ["r²SCAN+rVV10, on the lowest structures that a search on learned potentials and DFT's relaxations found. A mean or a change counts from the starting surface. RPBE, rev-vdW-DF2 and HSE06 are single points on the r²SCAN+rVV10 structures and lattice, and of those only rev-vdW-DF2 has dispersion. The cell keeps the untreated lattice, so a modified layer can be strained. Energies have no zero-point, thermal or spin–orbit terms, and none is a barrier. These values haven't been checked against measurements."], "members": [{"member": "F", "note": "The added atoms lie on the surface, and break none of its back bonds. Still whole: 0 of the 6 HF.", "r²SCAN+rVV10": -1.68, "RPBE": -0.82, "rev-vdW-DF2": -1.37, "HSE06": -1.33}, {"member": "Cl", "note": "The added atoms lie on the surface, and break none of its back bonds. Still whole: 1 of the 6 HCl.", "r²SCAN+rVV10": -1.25, "RPBE": -0.38, "rev-vdW-DF2": -1.04, "HSE06": -0.91}, {"member": "Br", "note": "The added atoms lie on the surface, and break none of its back bonds. Still whole: 1 of the 6 HBr.", "r²SCAN+rVV10": -1.2, "RPBE": -0.29, "rev-vdW-DF2": -1.0, "HSE06": -0.82}], "agreement": {"margin": 0.03, "all methods": {"on_each_member's_sign": {"agree": 3, "disagree": 0}, "on_each_pair's_order": {"agree": 3, "disagree": 0}}, "RPBE against r²SCAN+rVV10": {"on_each_member's_sign": {"agree": 3, "disagree": 0}, "on_each_pair's_order": {"agree": 3, "disagree": 0}, "mean_difference": 0.88, "mean_absolute_difference_as_percent_of_the_mean_size": 63.9, "mean_absolute_difference_in_changes_between_members_as_percent_of_their_mean_size": 10.4}, "rev-vdW-DF2 against r²SCAN+rVV10": {"on_each_member's_sign": {"agree": 3, "disagree": 0}, "on_each_pair's_order": {"agree": 3, "disagree": 0}, "mean_difference": 0.24, "mean_absolute_difference_as_percent_of_the_mean_size": 17.4, "mean_absolute_difference_in_changes_between_members_as_percent_of_their_mean_size": 22.9}, "HSE06 against r²SCAN+rVV10": {"on_each_member's_sign": {"agree": 3, "disagree": 0}, "on_each_pair's_order": {"agree": 3, "disagree": 0}, "mean_difference": 0.357, "mean_absolute_difference_as_percent_of_the_mean_size": 25.9, "mean_absolute_difference_in_changes_between_members_as_percent_of_their_mean_size": 8.3}}}, {"quantity": "the rise of the vacuum level over the slab's inside, in eV", "methods_and_checks": ["r²SCAN+rVV10, on the lowest structures that a search on learned potentials and DFT's relaxations found. A mean or a change counts from the starting surface. RPBE, rev-vdW-DF2 and HSE06 are single points on the r²SCAN+rVV10 structures and lattice, and of those only rev-vdW-DF2 has dispersion. The cell keeps the untreated lattice, so a modified layer can be strained. Energies have no zero-point, thermal or spin–orbit terms, and none is a barrier. These values haven't been checked against measurements."], "members": [{"member": "F", "r²SCAN+rVV10": -0.21, "RPBE": -0.14, "rev-vdW-DF2": -0.19, "HSE06": -0.18}, {"member": "Cl", "r²SCAN+rVV10": 0.05, "RPBE": 0.14, "rev-vdW-DF2": 0.03, "HSE06": 0.04}, {"member": "Br", "r²SCAN+rVV10": 0.02, "RPBE": -0.05, "rev-vdW-DF2": -0.29, "HSE06": 0.0}], "agreement": {"margin": 0.03, "all methods": {"on_each_member's_sign": {"agree": 1, "disagree": 0, "too_close_to_tell": 2}, "on_each_pair's_order": {"agree": 1, "disagree": 1, "too_close_to_tell": 1}}, "RPBE against r²SCAN+rVV10": {"on_each_member's_sign": {"agree": 2, "disagree": 0, "too_close_to_tell": 1}, "on_each_pair's_order": {"agree": 2, "disagree": 0, "too_close_to_tell": 1}, "mean_difference": 0.03, "mean_absolute_difference_as_percent_of_the_mean_size": 82.1, "mean_absolute_difference_in_changes_between_members_as_percent_of_their_mean_size": 61.5}, "rev-vdW-DF2 against r²SCAN+rVV10": {"on_each_member's_sign": {"agree": 1, "disagree": 0, "too_close_to_tell": 2}, "on_each_pair's_order": {"agree": 1, "disagree": 1, "too_close_to_tell": 1}, "mean_difference": -0.103, "mean_absolute_difference_as_percent_of_the_mean_size": 125.0, "mean_absolute_difference_in_changes_between_members_as_percent_of_their_mean_size": 126.9}, "HSE06 against r²SCAN+rVV10": {"on_each_member's_sign": {"agree": 2, "disagree": 0, "too_close_to_tell": 1}, "on_each_pair's_order": {"agree": 2, "disagree": 0, "too_close_to_tell": 1}, "mean_difference": 0.0, "mean_absolute_difference_as_percent_of_the_mean_size": 21.4, "mean_absolute_difference_in_changes_between_members_as_percent_of_their_mean_size": 19.2}}}, {"quantity": "the energy to take off GeX₄(g), in eV", "methods_and_checks": ["r²SCAN+rVV10. Each value is one local removal from the lowest structure that a search found, with ligands from within 5 Å. What stays behind was only relaxed, so a value is an upper bound, and can jump by several eV between members with the atom that was within reach and how well its hole heals. All the methods share those structures, so their agreement doesn't make such a jump a trend in etching. None has been checked against a measurement. RPBE, rev-vdW-DF2 and HSE06 are single points on the r²SCAN+rVV10 structures and lattice, and of those only rev-vdW-DF2 has dispersion. The cell keeps the untreated lattice, so a modified layer can be strained. Energies have no zero-point, thermal or spin–orbit terms, and none is a barrier."], "members": [{"member": "F", "note": "Bonds cut: 6 Ge–O and 4 Ge–F. It had none of its 4 ligands, and took 4 from other atoms.", "r²SCAN+rVV10": 5.33, "RPBE": 1.94, "rev-vdW-DF2": 4.32, "HSE06": 3.98}, {"member": "Cl", "note": "Bonds cut: 6 Ge–O, 3 Ge–Cl and 1 Cl–H. It had none of its 4 ligands, and took 4 from other atoms.", "r²SCAN+rVV10": 2.42, "RPBE": -1.0, "rev-vdW-DF2": 1.75, "HSE06": 0.97}, {"member": "Br", "note": "Bonds cut: 6 Ge–O, 3 Ge–Br and 1 Br–H. It had none of its 4 ligands, and took 4 from other atoms. With the rest in its lowest known form it would be 1.34 eV in r²SCAN+rVV10.", "r²SCAN+rVV10": 1.51, "RPBE": -2.12, "rev-vdW-DF2": 0.87, "HSE06": -0.11}], "agreement": {"margin": 0.03, "all methods": {"on_each_member's_sign": {"agree": 1, "disagree": 2}, "on_each_pair's_order": {"agree": 3, "disagree": 0}}, "RPBE against r²SCAN+rVV10": {"on_each_member's_sign": {"agree": 1, "disagree": 2}, "on_each_pair's_order": {"agree": 3, "disagree": 0}, "mean_difference": -3.48, "mean_absolute_difference_as_percent_of_the_mean_size": 112.7, "mean_absolute_difference_in_changes_between_members_as_percent_of_their_mean_size": 6.3}, "rev-vdW-DF2 against r²SCAN+rVV10": {"on_each_member's_sign": {"agree": 3, "disagree": 0}, "on_each_pair's_order": {"agree": 3, "disagree": 0}, "mean_difference": -0.773, "mean_absolute_difference_as_percent_of_the_mean_size": 25.1, "mean_absolute_difference_in_changes_between_members_as_percent_of_their_mean_size": 9.7}, "HSE06 against r²SCAN+rVV10": {"on_each_member's_sign": {"agree": 2, "disagree": 1}, "on_each_pair's_order": {"agree": 3, "disagree": 0}, "mean_difference": -1.47, "mean_absolute_difference_as_percent_of_the_mean_size": 47.7, "mean_absolute_difference_in_changes_between_members_as_percent_of_their_mean_size": 7.1}}}, {"quantity": "the energy to take off H₂O(g), in eV", "methods_and_checks": ["r²SCAN+rVV10. Each value is one local removal from the lowest structure that a search found, with ligands from within 5 Å. What stays behind was only relaxed, so a value is an upper bound, and can jump by several eV between members with the atom that was within reach and how well its hole heals. All the methods share those structures, so their agreement doesn't make such a jump a trend in etching. None has been checked against a measurement. RPBE, rev-vdW-DF2 and HSE06 are single points on the r²SCAN+rVV10 structures and lattice, and of those only rev-vdW-DF2 has dispersion. The cell keeps the untreated lattice, so a modified layer can be strained. Energies have no zero-point, thermal or spin–orbit terms, and none is a barrier."], "members": [{"member": "F", "note": "Bonds cut: 2 Ge–O and 1 O–H. It had 1 of its 2 ligands, and took 1 from other atoms.", "r²SCAN+rVV10": 3.68, "RPBE": 2.48, "rev-vdW-DF2": 3.3, "HSE06": 3.24}, {"member": "Cl", "note": "Bonds cut: 2 Ge–O, 1 O–H and 1 Cl–H. It had none of its 2 ligands, and took 2 from other atoms.", "r²SCAN+rVV10": 1.01, "RPBE": 0.63, "rev-vdW-DF2": 0.88, "HSE06": 0.84}, {"member": "Br", "note": "Bonds cut: 2 Ge–O, 1 O–H and 1 Br–H. It had none of its 2 ligands, and took 2 from other atoms.", "r²SCAN+rVV10": 1.04, "RPBE": 0.74, "rev-vdW-DF2": 0.93, "HSE06": 0.89}], "agreement": {"margin": 0.03, "all methods": {"on_each_member's_sign": {"agree": 3, "disagree": 0}, "on_each_pair's_order": {"agree": 2, "disagree": 0, "too_close_to_tell": 1}}, "RPBE against r²SCAN+rVV10": {"on_each_member's_sign": {"agree": 3, "disagree": 0}, "on_each_pair's_order": {"agree": 2, "disagree": 0, "too_close_to_tell": 1}, "mean_difference": -0.627, "mean_absolute_difference_as_percent_of_the_mean_size": 32.8, "mean_absolute_difference_in_changes_between_members_as_percent_of_their_mean_size": 33.7}, "rev-vdW-DF2 against r²SCAN+rVV10": {"on_each_member's_sign": {"agree": 3, "disagree": 0}, "on_each_pair's_order": {"agree": 2, "disagree": 0, "too_close_to_tell": 1}, "mean_difference": -0.207, "mean_absolute_difference_as_percent_of_the_mean_size": 10.8, "mean_absolute_difference_in_changes_between_members_as_percent_of_their_mean_size": 10.1}, "HSE06 against r²SCAN+rVV10": {"on_each_member's_sign": {"agree": 3, "disagree": 0}, "on_each_pair's_order": {"agree": 2, "disagree": 0, "too_close_to_tell": 1}, "mean_difference": -0.253, "mean_absolute_difference_as_percent_of_the_mean_size": 13.3, "mean_absolute_difference_in_changes_between_members_as_percent_of_their_mean_size": 10.9}}}]}